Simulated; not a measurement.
{"series": "Wet etching by H₂O₂ with HF, as an oxidant, with 3 further water molecules: A bond at a corner of a ten-atom cage cut from silicon and capped with H, as on a (111) face", "what_changes": "the centre's groups", "about": "These values are gathered from the members' own records, and the series may have further members that aren't given here. A pair of members is compared in the methods that have both. The methods disagree on it if two put it in opposite orders, each by more than any stated margin, and it's otherwise too close to tell if one is within that margin. Signs are counted likewise. A percentage is null where the mean size is within the margin. Agreement between methods doesn't show that they're right.", "quantities": [{"quantity": "the free-energy barrier at 25 °C, in kJ/mol, as the largest rise from the separate reactants, their complex or an intermediate", "methods_and_checks": ["Each cluster is a free molecule, whose name gives the bond that breaks after a dash, or as atoms 1 and 2 of its SMILES, and one step's rate isn't a film's etch rate. The functionals' values are def2-TZVPD single points by PySCF 2.15.1, in SMD water unless another continuum is named, on B3LYP-D4's structures, which a learned potential proposed, and with B3LYP-D4's vibrations. Any CCSD(T) is Psi4 1.11's DLPNO, with MP2's correction to the basis limit and ωB97M-V's solvation. The separate reactants are the cluster alone, and the etchant with its waters, each at 1 mol/L but for water, which is pure. Every method's barrier is along the path whose top is the lowest found by ωB97M-V, though it may start from a minimum beside that path, and every method's highest free energy is on that same path, which needn't be the lowest by the other methods. These calculations missed their check against measurements. ωB97M-V's barriers are 13 kJ/mol (17%) off on average for molecules in water, and order 49 of 53 clearly different pairs rightly, but its differences are about as far off as the measured ones are large. Against films' etch rates it's 27 kJ/mol (30%) off for Si, Ge and their compounds, and 44 (54%) too low for metals' oxides. It orders only 24 of 35 clear pairs of films rightly, and wrongly makes nitride faster than silica in dilute HF, and Ge slower than Si in H₂O₂.", "In our oxidations by peroxides, ωB97M-V is on average 14 kJ/mol (about 12% of the barrier) above CCSD(T) at 100 highest saddles whose O–O is over 1.7 Å, by up to 49, but on average level with it at 292 shorter ones. So a barrier with a long O–O is probably too high, and its choice between two mechanisms with unlike O–O lengths is unreliable.", "The products' complex is the lowest oxidised form that was found, which may lie further steps beyond the last saddle.", "The etchant's parts start together, and the cost of bringing them together from a dilute bath is left out."], "members": [{"member": "SiH–Si at a corner of a ten-atom cage cut from silicon and capped with H, as on a (111) face", "note": "Oxidation in one step. Its zero leaves out the coming together of HF and H₂O₂ from a dilute bath, whose free energy is +10 kJ/mol by ωB97M-V at 1 mol/L, from three waters round each.", "ωB97M-V": 133.1, "PBE0-D3(BJ)": 117.0, "r²SCAN-D4": 84.3, "ωB97M-V in C-PCM": 146.5}, {"member": "Si(OH)–Si at a corner of a ten-atom cage cut from silicon and capped with H, as on a (111) face", "note": "Oxidation in several steps. Its zero leaves out the coming together of HF and H₂O₂ from a dilute bath, whose free energy is +10 kJ/mol by ωB97M-V at 1 mol/L, from three waters round each.", "ωB97M-V": 103.3, "PBE0-D3(BJ)": 96.3, "LC-ωPBE-D3(BJ)": 125.5, "ωB97M-V in C-PCM": 106.0}, {"member": "SiF–Si at a corner of a ten-atom cage cut from silicon and capped with H, as on a (111) face", "note": "Oxidation in several steps. Its zero leaves out the coming together of HF and H₂O₂ from a dilute bath, whose free energy is +10 kJ/mol by ωB97M-V at 1 mol/L, from three waters round each. Its record lists a doubt.", "ωB97M-V": 84.8, "PBE0-D3(BJ)": 74.3, "r²SCAN-D4": 63.6, "LC-ωPBE-D3(BJ)": 101.5, "ωB97M-V in C-PCM": 99.3}]}, {"quantity": "the path's highest free energy above the separate reactants at 25 °C, in kJ/mol", "methods_and_checks": ["Each cluster is a free molecule, whose name gives the bond that breaks after a dash, or as atoms 1 and 2 of its SMILES, and one step's rate isn't a film's etch rate. The functionals' values are def2-TZVPD single points by PySCF 2.15.1, in SMD water unless another continuum is named, on B3LYP-D4's structures, which a learned potential proposed, and with B3LYP-D4's vibrations. Any CCSD(T) is Psi4 1.11's DLPNO, with MP2's correction to the basis limit and ωB97M-V's solvation. The separate reactants are the cluster alone, and the etchant with its waters, each at 1 mol/L but for water, which is pure. Every method's barrier is along the path whose top is the lowest found by ωB97M-V, though it may start from a minimum beside that path, and every method's highest free energy is on that same path, which needn't be the lowest by the other methods. These calculations missed their check against measurements. ωB97M-V's barriers are 13 kJ/mol (17%) off on average for molecules in water, and order 49 of 53 clearly different pairs rightly, but its differences are about as far off as the measured ones are large. Against films' etch rates it's 27 kJ/mol (30%) off for Si, Ge and their compounds, and 44 (54%) too low for metals' oxides. It orders only 24 of 35 clear pairs of films rightly, and wrongly makes nitride faster than silica in dilute HF, and Ge slower than Si in H₂O₂.", "In our oxidations by peroxides, ωB97M-V is on average 14 kJ/mol (about 12% of the barrier) above CCSD(T) at 100 highest saddles whose O–O is over 1.7 Å, by up to 49, but on average level with it at 292 shorter ones. So a barrier with a long O–O is probably too high, and its choice between two mechanisms with unlike O–O lengths is unreliable.", "The products' complex is the lowest oxidised form that was found, which may lie further steps beyond the last saddle.", "The etchant's parts start together, and the cost of bringing them together from a dilute bath is left out."], "members": [{"member": "SiH–Si at a corner of a ten-atom cage cut from silicon and capped with H, as on a (111) face", "ωB97M-V": 133.1, "PBE0-D3(BJ)": 117.0, "r²SCAN-D4": 84.3, "ωB97M-V in C-PCM": 146.5}, {"member": "Si(OH)–Si at a corner of a ten-atom cage cut from silicon and capped with H, as on a (111) face", "ωB97M-V": 103.3, "PBE0-D3(BJ)": 96.3, "LC-ωPBE-D3(BJ)": 125.5, "ωB97M-V in C-PCM": 106.0}, {"member": "SiF–Si at a corner of a ten-atom cage cut from silicon and capped with H, as on a (111) face", "ωB97M-V": 84.8, "PBE0-D3(BJ)": 74.3, "r²SCAN-D4": 63.6, "LC-ωPBE-D3(BJ)": 101.5, "ωB97M-V in C-PCM": 99.3}]}]}